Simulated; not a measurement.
{"formula": "Au4AtCl3", "space_group": "Cmm2", "property": "orbital make-up of the electronic states", "method": {"name": "r²SCAN+rVV10, with Löwdin's projections of the states", "program": "our DFT code", "known_error": "In our tests on 61 crystals, our DFT code and VASP agreed within 0.05 eV on a centre and 1 point on a share nine times in ten, but another choice of orbitals often changes a share by 10 to 60% of itself, and typically moves a centre by 0.1 eV, or by 0.3 for an early metal's d and 0.7 for a metal's p."}, "notes": ["Our DFT code projects the states on free atoms' orbitals, made orthogonal by Löwdin's method, and our own script averages over energy, so counts and shares are approximate.", "A shell's centre is the mean energy of the middle 80% of its filled states, over all its element's atoms, and its marks are the means around their 10% and 90% points. Its count includes its share of the bonds, so a formally empty shell has one too.", "Energies are from the valence-band top, and states are counted down to −12 eV, or −17 for At 6p and Cl 3p. A shell may have gaps between its marks, so its centre is a mean and needn't be a level. Weight in a distant band can pull a mark far out, and the centre too.", "The shares of the highest filled and the lowest empty state are means over any states that are degenerate with them. Those within 0.3 eV can differ, since a flatter band nearby can outweigh that state.", "These states are calculated without spin–orbit coupling, which would split At 6p and Au 5d.", "The remaining notes are on the crystal's structure and ground state.", "Nearly all the compounds of At from which the hull is built are copies of like elements' compounds, so a missing competing phase is likelier than usual.", "Spin–orbit coupling, left out unless a result names it, is strong in At. In our r²SCAN tests it raised four astatides' formation energies by 0.2 eV per At atom, lowered KAtF₄'s by as much, and narrowed the astatides' gaps by up to 0.9 eV.", "In our tests on compounds of Rh, Ir, Pd, Pt or Au with oxygen or a halogen, the gap in r²SCAN+rVV10 was typically 30 to 50% narrower than HSE06's, which may itself be too wide.", "With spin–orbit coupling a gap in r²SCAN+rVV10 is usually too narrow, so it needn't be nearer the real one than the gap without."], "caution": "Some of these results are doubtful; see the notes after them.", "values": {"filled_shells": {"Au 5d": {"electrons_per_atom": 9.7, "centre_eV": -3.63, "lower_mark_eV": -5.7, "upper_mark_eV": -2.0}, "At 6p": {"electrons_per_atom": 5.1, "centre_eV": -2.74, "lower_mark_eV": -5.4, "upper_mark_eV": -0.7}, "Cl 3p": {"electrons_per_atom": 5.4, "centre_eV": -4.57, "lower_mark_eV": -7.0, "upper_mark_eV": -2.0}}, "shares_within_0.3_eV_of_the_valence_band_top_percent": {"At 6p": 42, "Au 5d": 40, "Cl 3p": 11, "the rest": 6}, "shares_within_0.3_eV_of_the_conduction_band_bottom_percent": {"Cl 3p": 22, "Au 5d": 21, "At 6p": 12, "the rest": 45}, "shares_of_the_highest_filled_state_percent": {"At 6p": 43, "Au 5d": 40, "Cl 3p": 13, "the rest": 4}, "shares_of_the_lowest_empty_state_percent": {"Au 5d": 24, "Cl 3p": 22, "At 6p": 11, "the rest": 43}}, "structure": {"cell": {"a": 5.925, "b": 6.04, "c": 11.853}, "sites": [["Au", "4d", 0.2505, 0, 0], ["Au", "4e", 0, 0.2514, 0.4595], ["At", "2a", 0, 0, 0.8114], ["Cl", "2a", 0, 0, 0.3107], ["Cl", "2b", 0, 0.5, 0.1578], ["Cl", "2b", 0, 0.5, 0.611]], "relaxed_in": "r²SCAN+rVV10", "starting_structure": "a guess, made by putting other elements into another crystal's structure, with its cell estimated from like compounds, by learned potentials and a fit to DFT's volumes"}, "ground_state": {"method": "r²SCAN+rVV10", "program": "our DFT code", "energy_above_hull_meV_per_atom": 50, "magnetic_order": "none"}, "notes_on_the_results": {"notes": ["The rest of the states lies in shells that aren't named, such as most elements' outer s, or in no orbital, as between the atoms. At the conduction-band bottom it is so large that the named shells are a poor description. Most metals' empty p shells aren't projected on, so their neighbours' counts and shares take in part of that weight."]}, "run_times": {"this_property": ["Our DFT code, r²SCAN+rVV10 single point with density of states (8 atoms, 108 k-points, 845-point k-mesh for the density of states): 31 s on 16 vCPUs (Intel Xeon)."]}}